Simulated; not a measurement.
{"formula": "Fr3Li2F5", "space_group": "Fmm2", "property": "Bader charges", "method": {"name": "r²SCAN, with Bader's analysis of the density", "program": "our DFT code", "known_error": "In our tests on over 100 crystals, our DFT code's and VASP's mean charges of an element differed by 0.01 e in the median, and by about 0.3 e at most, in perchlorates, where our DFT code's match a calculation with all the electrons."}, "notes": ["A Bader charge is not an oxidation state: in a salt it's usually smaller, and in an alloy it also counts how the atoms share the space.", "Our own script averages the atoms' charges, and gives any maximum of the density on a bond between two like atoms of a non-metal or metalloid to those atoms.", "The values leave out spin–orbit coupling.", "The remaining notes are on the crystal's structure and ground state.", "Nearly all the compounds of Fr from which the hull is built are copies of like elements' compounds, so a missing competing phase is likelier than usual.", "The gap of a halide in r²SCAN is typically 25 to 35% too narrow, by our tests.", "With spin–orbit coupling a gap in r²SCAN is usually too narrow, so it needn't be nearer the real one than the gap without."], "values": {"mean_charges_e": {"Fr": 0.91, "Li": 0.91, "F": -0.91}, "mean_basin_volumes_Å3": {"Fr": 37.8, "Li": 3.4, "F": 17.1}}, "structure": {"cell": {"a": 5.99, "b": 22.682, "c": 6.06}, "sites": [["Fr", "4a", 0, 0, 0], ["Fr", "8c", 0, 0.1373, 0.4961], ["Li", "8c", 0, 0.2214, 0.0239], ["F", "4a", 0, 0, 0.5012], ["F", "8b", 0.25, 0.25, 0.1885], ["F", "8c", 0, 0.1408, 0.9945]], "relaxed_in": "r²SCAN", "starting_structure": "a guess, made by putting other elements into another crystal's structure, with its cell estimated from like compounds, by learned potentials and a fit to DFT's volumes"}, "ground_state": {"method": "r²SCAN", "program": "our DFT code", "energy_above_hull_meV_per_atom": 56, "magnetic_order": "none"}, "run_times": {"this_property": ["Our DFT code, r²SCAN single point with Bader charges (10 atoms, 200 k-points): 42 s on 4 vCPUs (Intel Xeon)."]}}